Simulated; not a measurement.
{"reaction": "Rh(Me-amd)(CO) + Cl2 → Rh(Me-amd)Cl2(CO)", "what": "Oxidative addition in the gas: the metal inserts into the Cl–Cl bond of Cl2.", "abbreviations": {"Me-amd": "N,N'-dimethylacetamidinate, C4H9N2"}, "about": "One reaction of two uncharged molecules in the gas. The first is a precursor for atomic layer or chemical vapour deposition, a fragment of one or the product of its earlier exchanges, and the other a co-reactant, etchant, by-product or radical that it may meet. Such reactions run where doses overlap, and are only analogues of those on a surface. The reaction was listed by rule, so the same pair may react faster in another way, and its molecules may never have been made. Each is taken as a monomer, though some, such as BH3 and many of Al's, dimerise. Formulas show which atoms are joined, and no multiple bonds.", "method": {"program": "PySCF 2.15.1, in Gaussian basis sets with density fitting. Elements beyond Kr have scalar-relativistic core potentials, and lighter ones no relativity.", "search": "The learned potential OrbMol-v2 searched each molecule's shapes, conformers and spins. It sought the path from random guesses with the bonds half made, and by drawing the free molecules together, and followed each saddle down on both sides. Isomers of one complex are taken to interconvert freely.", "structures": "The lowest few forms of each molecule and the lowest path's saddles were relaxed in ωB97X-D3(BJ), in def2-TZVP with def2-SVP on C and H. So were that path's intermediates, and the reactants' complex and the deepest one where the potential binds them by over 34 kJ/mol, in one whole spin. That functional also gave the harmonic vibrations (by finite differences), the dipoles, the Mayer bond orders and the Hirshfeld charges, whose free atoms are spherical, spin-restricted Hartree–Fock ones.", "energies": "Single points on those structures in def2-TZVPD, with no counterpoise correction. ωB97M-V is the main method, and each molecule has the spin that is lowest in it. Open shells are unrestricted, and so is a singlet saddle, pair's complex or molecule with a partly filled d shell, where ωB97X-D3(BJ) finds that lower. Those states were tested for stability only in that functional, from which the others start. The d⁰ molecules of Cr, Ru and Os were tested too, unless a doubt says otherwise, but are taken as open shells only where all four functionals prefer that by 8 kJ/mol or more, since exact exchange favours it. Other singlet molecules are restricted and untested. r²SCAN has no exact exchange, and usually puts barriers too low. Spin–orbit coupling is left out, but for the levels of free O, OH and halogen atoms, which are from separate first-order PBE0 runs in our DFT code.", "thermal_terms": "Ideal gases at 1 bar, of rigid rotors with unscaled harmonic vibrations, each in one conformer. The entropy of modes under about 100 cm⁻¹ is damped by Grimme's formula. All the methods share these terms."}, "known_errors": ["Against measurements on small molecules, ωB97M-V missed three of our five marks. Its reaction enthalpies are off by 7 kJ/mol on average (8%) in 27 cases with no transition metal, which passed, and by 20 (24%) in 14 with one, which missed. Its 16 rates of abstraction are off threefold on average, which passed. Its 12 other rates are off twentyfold, and their changes between like cases by 106%, which missed. The worst are its only two of transition metals: Ti(NMe2)4 with NH3 is ten million times too slow, for no known reason, and Fe(CO)4 with H2, which changes spin, 20,000 times too fast. Its 20 activation energies are off by 7 kJ/mol (42%), which missed. In that order CCSD(T), which lacks that Ti case, is off by 6%, 16%, elevenfold, eightfold and 21%. Four more cases have no calculated rate. Nearly all the rates are of silanes and germanes, and none is of Mo, W, Ru, Rh or Ir, nor of an exchange between centres, a silylation, an addition to an oxo or a transfer of O.", "In 47 random cases with a rate, most of them small, a separate search from other random starts gave one over ten times higher in 1 (2%), by 300,000 times, and over ten times lower in 2.", "DFT refines only the potential's lowest saddle for a stage, unless that fails. "], "molecules": {"Rh(Me-amd)(CO)": {"spin": "singlet", "charges_e": ["Rh +0.21"], "dipole_D": 3.71, "symmetry_number": 1}, "Cl2": {"spin": "singlet", "reacting_bonds": ["Cl–Cl 1.98 Å, order 1.10"], "charges_e": ["Cl -0.00"], "dipole_D": 0.0, "symmetry_number": 2}, "Rh(Me-amd)Cl2(CO)": {"spin": "singlet", "reacting_bonds": ["Rh–Cl 2.31 Å, order 0.85", "Rh–Cl 2.29 Å, order 0.93"], "charges_e": ["Rh +0.45"], "dipole_D": 7.92, "symmetry_number": 1}}, "the_parted_bond_in_the_product": "Cl–Cl 3.33 Å, order 0.00", "reaction_enthalpy_at_298_K_kJ_mol": {"ωB97M-V": -294.8, "PW6B95-D3(BJ)": -290.4, "PBE0-D3(BJ)": -295.8, "r²SCAN-D4": -328.8, "range": "38.4 kJ/mol, 13% of their mean size", "signs": "agree"}, "of_which_zero_point_kJ_mol": 7.0, "reaction_entropy_at_298_K_J_mol_K": -163.2, "ωB97M-V_reaction_free_energy_at_1_bar_kJ_mol": {"100 °C": -233.8, "200 °C": -217.6, "300 °C": -201.6, "400 °C": -185.7}, "doubts": ["A single product has to lose its energy in collisions, so at a reactor's low pressure the rate can be far lower, or the product may fall apart in another way.", "Some of these results are doubtful; see the notes after them."], "notes_on_the_results": {"doubts": ["Its highest saddle lies below the free reactants in electronic energy, where transition-state theory overstates the rate. No barrier was sought on the way into the complex before it."]}, "run_times": ["search over shapes, conformers and spins, with the learned potential OrbMol-v2, 3 runs (2 to 20 atoms): 12 to 169 s each on 4 vCPUs (AMD EPYC).", "ωB97X-D3(BJ) relaxations and vibrations, and single points in four functionals, in PySCF (18 atoms): 2,462 s on 8 vCPUs (AMD EPYC).", "ωB97X-D3(BJ) relaxations and vibrations, and single points in four functionals, in PySCF (2 atoms): 15 s on 4 vCPUs (Intel Xeon).", "ωB97X-D3(BJ) relaxations and vibrations, and single points in four functionals, in PySCF (20 atoms): 4,441 s on 16 vCPUs (AMD EPYC).", "search for a reaction's path, with the learned potential OrbMol-v2, 2 runs (20 atoms): 369 to 836 s each on 16 vCPUs (AMD EPYC, Intel Xeon).", "ωB97X-D3(BJ) saddle search and vibrations, and single points in four functionals, in PySCF (20 atoms): 14,976 s on 16 vCPUs (AMD EPYC).", "ωB97X-D3(BJ) relaxation of a complex, its vibrations, and single points in four functionals, in PySCF (20 atoms): 1,694 s on 16 vCPUs (AMD EPYC)."]}